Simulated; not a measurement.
{"material": "A monolayer of CuInP₂Se₆, of CuInP₂S₆'s type, at +2% biaxial strain, with 180° walls", "series": ["180° walls in a monolayer of CuInP₂Se₆: the biaxial strain changes"], "method": "Plane-wave PAW DFT in VASP, with static nuclei and no spin or spin–orbit coupling, for a free-standing layer. The layer's type of structure is assumed, and it may never have been made in that form. Stripes of the two polarities, with two uncharged walls along the first lattice vector, are relaxed in r²SCAN+rVV10, PBEsol and LDA, each on its own uniform layer's lattice, at 600 eV and 5×2 k-points in the wider cell. The starts aren't shaken, so a wall may be at a minimum or at the top of its barrier to motion, and no reconstruction was searched for. The FFT grids are set by hand, so that compared runs share them, and VASP warns wherever one is under its accurate size.", "definitions": "The cell is hexagonal, with 10 atoms. The polar shift is the height of the mobile ion (Cu or Ag) over the middle of the chalcogens' two planes. A wall's energy is half the stripes' over the uniform layer's in the same cell, per length, and is negative if stripes are preferred. The stripes' stray fields and the layer's bending add to it, so it goes on changing with their width. It's a lone wall's only where the stripes reach nearly the whole uniform shift. Its width is twice the uniform shift over the steepest gradient between rows, and so can't be much under their spacing.", "known_errors": ["These walls weren't checked against measurements. Their energy follows the depth of the polar well, which differs widely between the methods."], "walls that start between two rows of mobile ions, in a period of 2 cells": {"energy_of_a_wall_meV_per_A": {"r²SCAN+rVV10": -5.95, "PBEsol": -3.02, "LDA": 0.01}, "share_of_the_uniform_shift_that_the_stripes_reach": {"r²SCAN+rVV10": 1.02, "PBEsol": 1.02, "LDA": 1.0}, "r²SCAN+rVV10": {"distance_between_walls_A": 5.7, "polar_shift_of_each_row_A": [-1.33, 1.33], "polar_shift_with_no_walls_A": 1.309}}, "walls that start between two rows of mobile ions, in a period of 4 cells": {"energy_of_a_wall_meV_per_A": {"r²SCAN+rVV10": -7.56, "PBEsol": -4.81, "LDA": -2.21}, "width_A": {"r²SCAN+rVV10": 5.7, "PBEsol": 5.7, "LDA": 5.7}, "share_of_the_uniform_shift_that_the_stripes_reach": {"r²SCAN+rVV10": 1.02, "PBEsol": 1.02, "LDA": 1.02}, "r²SCAN+rVV10": {"distance_between_walls_A": 11.3, "polar_shift_of_each_row_A": [-1.315, 1.329, 1.315, -1.329], "polar_shift_with_no_walls_A": 1.309}}, "methods_agree_on_its_energy's_sign": "yes", "r²SCAN+rVV10_structure_of_the_wider_stripes_with_walls_between_two_rows_of_mobile_ions": {"cell_A": [[5.6672, -3.2719, 0.0], [22.6687, 13.0878, 0.0], [0.0, 0.0, 18.0]], "fractional_positions": {"Cu": "0.3364 0.0816 0.4273; 0.3354 0.3348 0.5799; 0.3372 0.5816 0.5727; 0.3254 0.8348 0.4201", "In": "0.6573 0.1662 0.5088; 0.6747 0.4161 0.4911; 0.6780 0.6662 0.4912; 0.6610 0.9161 0.5089", "P": "0.9936 0.9995 0.5608; 0.9951 0.0003 0.4361; 0.0066 0.2507 0.5688; 0.0082 0.2494 0.4440; 0.0037 0.5003 0.5639; 0.0086 0.4995 0.4392; 0.9942 0.7494 0.5560; 0.9906 0.7507 0.4312", "Se": "0.0006 0.0787 0.5947; 0.6814 0.0846 0.3999; 0.6639 0.0028 0.5917; 0.9685 0.9228 0.3984; 0.3091 0.9174 0.5927; 0.3323 0.9943 0.3997; 0.9766 0.3369 0.6012; 0.6823 0.3271 0.4087; 0.6872 0.2471 0.6067; 0.9830 0.1704 0.4095; 0.3224 0.1722 0.6066; 0.3319 0.2472 0.4112; 0.9801 0.5846 0.6001; 0.6845 0.5787 0.4053; 0.6907 0.4943 0.6003; 0.0214 0.4174 0.4073; 0.3403 0.4228 0.6015; 0.3250 0.5028 0.4082; 0.0092 0.8271 0.5913; 0.6759 0.8369 0.3988; 0.6791 0.7472 0.5888; 0.9887 0.6722 0.3934; 0.3356 0.6704 0.5905; 0.3245 0.7471 0.3933"}}, "run_times": ["r²SCAN+rVV10 relaxation in VASP, 8 runs (10 to 40 atoms): 335 to 13,982 s each on 32 vCPUs (AMD EPYC, Intel Xeon).", "r²SCAN+rVV10 relaxation in VASP, 2 runs (10 atoms): 647 to 1,204 s each on 16 vCPUs (AMD EPYC).", "PBEsol relaxation in VASP, 2 runs (10 atoms): 538 to 614 s each on 8 vCPUs (AMD EPYC, Intel Xeon).", "PBEsol relaxation in VASP (10 atoms): 923 s on 16 vCPUs (AMD EPYC).", "PBEsol relaxation in VASP, 6 runs (20 to 40 atoms): 162 to 3,747 s each on 32 vCPUs (AMD EPYC).", "LDA relaxation in VASP, 2 runs (10 atoms): 447 to 602 s each on 8 vCPUs (AMD EPYC).", "LDA relaxation in VASP (10 atoms): 717 s on 16 vCPUs (AMD EPYC).", "LDA relaxation in VASP, 7 runs (20 to 40 atoms): 177 to 3,944 s each on 32 vCPUs (AMD EPYC)."]}